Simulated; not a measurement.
{"material": "P2₁/m MoTe₂(001) on F-43m CdTe(110)", "family": "metals on semiconductors and insulators", "design": {"substrate": "CdTe", "film": "MoTe2 P2_1/m", "fit": 1}, "method": "One abrupt interface between two stoichiometric slabs in vacuum, at 0 K, with the film strained to the substrate. Indices are on the axes of each space group's standard setting. Each crystal was relaxed beforehand in r²SCAN+rVV10 in VASP. The learned potential PET-MAD ranked its faces and endings, and with D3 chose the arrangement, and but for magnetic metals and some other magnets set the film's thinning and inner displacements and each slab's far face, which DFT holds as they are. r²SCAN+rVV10 in our DFT code (PAW, 480 eV, dipole correction) relaxed up to 6 Å on each side of the interface, and the same atoms of each slab alone, for up to three pairs of endings. The values are those of the pair with the highest work of separation less the cost of its two cuts, which is the potential's less what the bare slabs gain in DFT. Band edges are those of the unstrained bulk crystals in HSE06, plus any spin–orbit shift from r²SCAN in VASP, lined up by the atoms' potentials in each slab's middle, and followed to the interface along any field there.", "check_against_measurements": {"summary": "The barriers were compared with published measurements on 249 pairs, whatever face was measured and with a pair's two barriers related by its measured gap, and were 0.45 eV off for electrons and 0.53 for holes (root mean square), with the largest misses on wide gaps. Their differences between two substrates under one metal beat predicting none, though for electrons only narrowly without the gaps of over 5 eV, but those between two metals on one substrate didn't: they were 0.44 eV off against 0.38, though 70% of those measured at 0.2 eV or more had the right sign. The works were compared with those of 62 pairs, mostly from liquid drops on ceramics or glass and then raised by 28% (the median by which the solid metals' calculated surface energies exceed their liquids' measured surface tensions), and were 0.76 J/m² too high on average, most of all on nitrides, SiC and diamond, and their differences were worse than predicting none (1.04 against 0.54 J/m²). The dipole is unchecked. Where two metals' barriers were calculated to differ by 0.65 eV or more, the measured difference was typically a third of that, so a ranking of metals is the calculation's, and may not hold in real contacts. The 25 electron barriers that were calculated at 0.6 eV or less, with 1.5 eV or more for holes, were 0.5 eV too low on average. About a fifth of the library was added after this comparison: most of its magnets, ordered alloys and semimetals, every crystal of over 24 atoms, and those with Pr, Nd or a noble gas. Eleven electron barriers with those metals, seven of them Cr's, were then 0.77 eV off, or 0.43 without Cr on BN, which was 2.2 eV too low. Three more were stopped unfinished.", "properties": {"electron barrier": {"bar": "missed, with an error in a change of substrate of 0.63 eV, against a bar of 0.40 and 1.31 for predicting no change", "least_change_taken_as_resolved": "0.65 eV"}, "hole barrier": {"bar": "missed, with an error in a change of substrate of 0.80 eV, against a bar of 0.40 and 1.71 for predicting no change", "least_change_taken_as_resolved": "0.8 eV"}}, "failed": {"a barrier's change between two metals on one substrate": "an error of 0.44 eV, against a bar of 0.40 and 0.38 for predicting no change", "work of separation": "an error in a change of 1.04 J/m², against a bar of 0.45 and 0.54 for predicting no change"}}, "known_limit": "Against measurements of liquid metals on crystals with a gap, this method's works of separation did worse than predicting no change. They are those of ideal, clean faces, and can be many times the measured ones, above all on diamond, SiC and nitrides. Our DFT code often warns that a k-mesh, which is shifted off Γ, lacks the crystal's symmetry. For 107 bulk crystals with that warning, the HSE06 gaps were within 0.1 eV of VASP's. Its effect on the slabs is untested.", "warnings": ["Nothing tests how far the two crystals would react in time, or whether this interface could be grown. Other faces, endings or oxygen contents can give very different values."], "caution": "Some of these results are doubtful; see the notes after them.", "substrate": {"formula": "CdTe", "space_group": "F-43m", "lattice_lengths_A": [6.527, 6.527, 6.527], "face": "(110)", "cells_in_the_ending": 1, "outer_planes_before_relaxing": "CdTe, CdTe at 2.3 Å", "on_the_relaxed_bare_face": "each element's outermost atom lies at a depth of 0.0 Å for Te and 0.8 Å for Cd", "hse06_gap_eV": 1.29, "r2scan_rvv10_gap_without_spin_orbit_coupling_eV": 1.17, "spin_orbit_coupling_included": true, "bare_ionisation_energy_eV": 5.45, "bare_electron_affinity_eV": 4.16}, "film": {"formula": "MoTe2", "space_group": "P2_1/m", "lattice_lengths_A": [6.331, 3.497, 14.167], "face": "(001)", "cells_in_the_ending": 1, "outer_planes_before_relaxing": "Te, Te at 0.6 Å, Mo₂ at 2.1 Å", "on_the_relaxed_bare_face": "each element's outermost atom lies at a depth of 0.0 Å for Te and 1.9 Å for Mo", "note": "The lattice lengths are the unstrained crystal's, and the bare levels the strained film's.", "bare_work_function_eV": 4.69}, "fit": "4 cells of MoTe₂(001) on 3 of CdTe(110), with [100] along [001], in 90.4 Å² and 108 atoms; the film is strained by +3.1% and −1.0% in the plane and −0.9% along its normal", "values": {"electron_barrier_eV": 0.53, "hole_barrier_eV": 0.76, "work_of_separation_J_per_m2": 0.24, "shortest_distance_across_A": 3.61, "interface_dipole_eV": 0.01}, "standard_errors": {"electron_barrier_eV": 0.01, "hole_barrier_eV": 0.01, "interface_dipole_eV": 0.02, "shortest_distance_across_A": 0.01}, "definitions": {"electron_barrier_eV": "The substrate's conduction edge less the Fermi level.", "hole_barrier_eV": "The Fermi level less the substrate's valence edge.", "work_of_separation_J_per_m2": "The energy to part the interface into two relaxed slabs, with the film still strained.", "shortest_distance_across_A": "The shortest distance between an atom of the substrate and one of the film.", "interface_dipole_eV": "How far joining raises the film's levels against the substrate's, from where a common vacuum level puts them.", "standard_errors": "Rough allowances for tied endings, a field in a slab, charge in r²SCAN's bands or a semimetal's gap on the k-mesh. They aren't statistical, and leave out the method's own error."}, "search": ["the learned potential PET-MAD, with D3's dispersion, relaxed 32 placings of 2 pairs of endings, and has a work of separation of 0.29 J/m² for this one", "CdTe ends, before relaxing and in one cell of its face, in CdTe, CdTe at 2.3 Å", "MoTe₂ ends, before relaxing and in one cell of its face, in Te, Te at 0.6 Å, Mo₂ at 2.1 Å"], "other_endings": ["in the same DFT with MoTe₂ ending in another arrangement of the same planes, which ranks 0.00 J/m² behind: electron barrier 0.50 eV, hole barrier 0.79 eV, dipole +0.06 eV and work of separation 0.24 J/m², with a bare work function of 4.72 eV for MoTe₂ and Te–Te nearest across (its joined cell's furthest atom, of Cd, moved 0.66 Å)", "another pair of endings ties with the first, in this ranking or in the potential's alone, so its values could have come first"], "bonding": "shortest distance across 3.61 Å (Te–Te, the film's atom first); contacts within 1.17 times their covalent radii and 0.7 Å of both atoms' shortest: none", "structure": {"cell_A": [[0.0, 6.527, 0.0], [-13.846, 0.0, 0.0], [0.0, 0.0, 48.0]], "symbols": "Cd Te Cd Te Cd Te Cd Te Cd Te Cd Te Cd Te Cd Te Cd Te Cd Te Cd Te Cd Te Cd Te Cd Te Cd Te Cd Te Cd Te Cd Te Cd Te Cd Te Cd Te Cd Te Cd Te Cd Te Cd Te Cd Te Cd Te Cd Te Cd Te Cd Te Te Te Mo Mo Te Te Te Te Mo Mo Te Te Te Te Mo Mo Te Te Te Te Mo Mo Te Te Te Te Mo Mo Te Te Te Te Mo Mo Te Te Te Te Mo Mo Te Te Te Te Mo Mo Te Te", "substrate_atoms": 60, "positions_from_the_learned_potential_A": [[-6.93, 3.73, 7.46], [-9.23, 5.04, 6.65], [-9.23, 6.46, 9.07], [-6.93, 1.58, 9.2], [-6.92, 3.26, 11.46], [-9.23, 4.9, 11.46], [-9.23, 6.53, 13.77], [-6.92, 1.63, 13.77], [-6.92, 3.26, 16.08], [-9.23, 4.9, 16.08], [-9.23, 0.0, 18.39], [-6.92, 1.63, 18.39], [-6.92, 3.26, 20.7], [-9.23, 4.9, 20.7], [-9.23, 0.0, 23.0], [-6.92, 1.63, 23.0], [-6.93, 3.23, 25.33], [-9.23, 4.88, 25.31], [-9.21, 0.36, 27.23], [-6.92, 1.83, 27.74], [-2.31, 3.73, 7.46], [-4.62, 5.04, 6.65], [-4.62, 6.46, 9.07], [-2.31, 1.58, 9.2], [-2.31, 3.26, 11.46], [-4.62, 4.9, 11.46], [-4.62, 6.53, 13.77], [-2.31, 1.63, 13.77], [-2.31, 3.26, 16.08], [-4.62, 4.9, 16.08], [-4.62, 0.0, 18.39], [-2.31, 1.63, 18.39], [-2.31, 3.26, 20.7], [-4.62, 4.9, 20.7], [-4.62, 0.0, 23.0], [-2.31, 1.63, 23.0], [-2.32, 3.24, 25.32], [-4.62, 4.89, 25.31], [-4.61, 0.34, 27.26], [-2.32, 1.83, 27.72], [-11.54, 3.73, 7.46], [-0.0, 5.04, 6.65], [-0.0, 6.46, 9.07], [-11.54, 1.58, 9.2], [-11.54, 3.26, 11.46], [0.0, 4.9, 11.46], [-13.85, 6.53, 13.77], [-11.54, 1.63, 13.77], [-11.54, 3.26, 16.08], [-13.85, 4.9, 16.08], [0.0, 0.0, 18.39], [-11.54, 1.63, 18.39], [-11.54, 3.26, 20.7], [0.0, 4.9, 20.7], [0.0, 0.0, 23.0], [-11.54, 1.63, 23.0], [-11.54, 3.23, 25.34], [-0.0, 4.88, 25.3], [-0.02, 0.39, 27.19], [-11.54, 1.79, 27.73], [-4.75, 0.93, 41.35], [-3.02, 4.22, 40.76], [-3.02, 0.22, 39.41], [-4.75, 2.59, 39.22], [-4.75, 5.13, 37.89], [-3.02, 1.89, 37.28], [-3.0, 5.77, 34.5], [-4.74, 2.53, 33.89], [-4.74, 6.5, 32.59], [-3.02, 4.15, 32.35], [-3.03, 1.6, 31.13], [-4.74, 4.89, 30.39], [-8.21, 0.93, 41.35], [-6.48, 4.22, 40.76], [-6.48, 0.22, 39.41], [-8.21, 2.59, 39.22], [-8.22, 5.13, 37.89], [-6.48, 1.89, 37.28], [-6.49, 5.77, 34.5], [-8.22, 2.53, 33.86], [-8.22, 6.5, 32.56], [-6.47, 4.15, 32.35], [-6.47, 1.6, 31.15], [-8.21, 4.88, 30.39], [-11.67, 0.93, 41.35], [-9.94, 4.22, 40.76], [-9.94, 0.22, 39.41], [-11.67, 2.59, 39.22], [-11.68, 5.13, 37.89], [-9.94, 1.89, 37.28], [-9.95, 5.77, 34.47], [-11.67, 2.51, 33.84], [-11.67, 6.5, 32.52], [-9.95, 4.15, 32.33], [-9.92, 1.6, 31.03], [-11.67, 4.86, 30.37], [-1.29, 0.93, 41.35], [-13.4, 4.22, 40.76], [-13.4, 0.22, 39.41], [-1.29, 2.59, 39.22], [-1.29, 5.13, 37.89], [-13.4, 1.89, 37.28], [-13.39, 5.78, 34.47], [-1.27, 2.52, 33.86], [-1.28, 6.5, 32.55], [-13.39, 4.15, 32.32], [-13.41, 1.59, 31.01], [-1.28, 4.87, 30.39]], "relaxed_positions_A": [[-6.93, 3.73, 7.46], [-9.23, 5.04, 6.65], [-9.23, 6.46, 9.07], [-6.93, 1.58, 9.2], [-6.92, 3.26, 11.46], [-9.23, 4.9, 11.46], [-9.23, 6.53, 13.77], [-6.92, 1.63, 13.77], [-6.92, 3.26, 16.08], [-9.23, 4.9, 16.08], [-9.23, 0.0, 18.39], [-6.92, 1.63, 18.39], [-6.92, 3.26, 20.7], [-9.23, 4.9, 20.7], [-9.23, 0.0, 23.0], [-6.92, 1.63, 23.0], [-6.92, 3.22, 25.35], [-9.23, 4.87, 25.29], [-9.22, 0.44, 27.1], [-6.93, 1.82, 27.77], [-2.31, 3.73, 7.46], [-4.62, 5.04, 6.65], [-4.62, 6.46, 9.07], [-2.31, 1.58, 9.2], [-2.31, 3.26, 11.46], [-4.62, 4.9, 11.46], [-4.62, 6.53, 13.77], [-2.31, 1.63, 13.77], [-2.31, 3.26, 16.08], [-4.62, 4.9, 16.08], [-4.62, 0.0, 18.39], [-2.31, 1.63, 18.39], [-2.31, 3.26, 20.7], [-4.62, 4.9, 20.7], [-4.62, 0.0, 23.0], [-2.31, 1.63, 23.0], [-2.31, 3.22, 25.36], [-4.61, 4.88, 25.29], [-4.62, 0.43, 27.14], [-2.3, 1.81, 27.77], [-11.54, 3.73, 7.46], [-0.0, 5.04, 6.65], [-0.0, 6.46, 9.07], [-11.54, 1.58, 9.2], [-11.54, 3.26, 11.46], [0.0, 4.9, 11.46], [-13.85, 6.53, 13.77], [-11.54, 1.63, 13.77], [-11.54, 3.26, 16.08], [-13.85, 4.9, 16.08], [0.0, 0.0, 18.39], [-11.54, 1.63, 18.39], [-11.54, 3.26, 20.7], [0.0, 4.9, 20.7], [0.0, 0.0, 23.0], [-11.54, 1.63, 23.0], [-11.54, 3.21, 25.37], [0.0, 4.86, 25.28], [-0.0, 0.43, 27.09], [-11.54, 1.79, 27.78], [-4.74, 1.1, 41.69], [-3.01, 4.39, 41.11], [-3.01, 0.39, 39.75], [-4.74, 2.76, 39.56], [-4.75, 5.3, 38.24], [-3.01, 2.06, 37.62], [-2.99, 5.73, 34.74], [-4.74, 2.47, 34.12], [-4.74, 6.42, 32.82], [-3.01, 4.08, 32.59], [-3.04, 1.52, 31.31], [-4.75, 4.78, 30.65], [-8.2, 1.1, 41.69], [-6.47, 4.39, 41.11], [-6.47, 0.39, 39.75], [-8.2, 2.76, 39.56], [-8.21, 5.3, 38.24], [-6.47, 2.06, 37.62], [-6.49, 5.73, 34.75], [-8.23, 2.46, 34.09], [-8.2, 6.43, 32.79], [-6.48, 4.08, 32.6], [-6.46, 1.52, 31.34], [-8.19, 4.78, 30.63], [-11.66, 1.1, 41.69], [-9.93, 4.39, 41.11], [-9.93, 0.39, 39.75], [-11.66, 2.76, 39.56], [-11.67, 5.3, 38.24], [-9.93, 2.06, 37.62], [-9.96, 5.73, 34.7], [-11.67, 2.45, 34.06], [-11.66, 6.44, 32.73], [-9.94, 4.08, 32.55], [-9.91, 1.52, 31.23], [-11.66, 4.78, 30.6], [-1.28, 1.1, 41.69], [-13.39, 4.39, 41.11], [-13.39, 0.39, 39.75], [-1.28, 2.76, 39.56], [-1.28, 5.3, 38.24], [-13.39, 2.06, 37.62], [-13.38, 5.73, 34.69], [-1.26, 2.46, 34.08], [-1.28, 6.43, 32.77], [-13.39, 4.08, 32.54], [-13.42, 1.51, 31.21], [-1.29, 4.78, 30.62]], "largest_force_eV_per_A": 0.028}, "notes_on_the_results": {"warnings": ["MoTe₂ has few states at its Fermi level, which its faces, strain or doping can therefore move, and it's calculated without spin–orbit coupling."]}, "run_times": ["structure search with the learned potential PET-MAD and D3 (108 atoms): 110 s on 16 vCPUs (Intel Xeon).", "r²SCAN+rVV10 potentials and edges of a bulk crystal in our DFT code (2 atoms): 4 s on 16 vCPUs (AMD EPYC).", "HSE06 band edges of a bulk crystal in our DFT code (2 atoms): 9 s on 16 vCPUs (AMD EPYC).", "r²SCAN+rVV10 relaxation of a slab in our DFT code, 5 runs (48 to 108 atoms): 41 to 1,182 s each on 16 vCPUs (AMD EPYC, Intel Xeon).", "r²SCAN+rVV10 single point of a slab in our DFT code, 2 runs (108 atoms): 478 to 551 s each on 60 vCPUs (AMD EPYC, Intel Xeon).", "r²SCAN+rVV10 single point of a slab in our DFT code, 3 runs (48 to 60 atoms): 107 to 192 s each on 16 vCPUs (AMD EPYC, Intel Xeon)."]}